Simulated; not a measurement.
{"formula": "FrK2TaPo4", "space_group": "I-42m", "property": "band gap", "method": {"name": "HSE06, without phonons or spin–orbit coupling, but for the values that name the coupling", "program": "dft", "known_error": "We have no test against measurement on compounds of Po or At, and in our tests on 56 of Tl, Pb or Bi, HSE06 without spin–orbit coupling missed the measured gap by 0.5 eV on average, and was usually too wide."}, "notes": ["The change that spin–orbit coupling makes to the gap is from HSE06 made self-consistent with it.", "In our tests on 16 gaps under 4 eV, HSE06 with the coupling was 0.2 eV narrower than measured on average, and it can be 1 eV narrower in an ionic crystal.", "Coordinates of k are in the reciprocal axes of the conventional cell.", "The remaining notes are on the crystal's structure and ground state.", "One compound that might be among its lowest competing phases, Ta₂₁Po₁₃ (structure by analogy, space group P6mm, with 136 atoms in its primitive cell), went uncalculated, so the energy above the hull may be too low.", "Nearly all the compounds of Fr and Po from which the hull is built are copies of like elements' compounds, so a missing competing phase is likelier than usual.", "The ground state's two gaps alone don't show whether spin–orbit coupling has inverted the bands."], "structure": {"cell": {"a": 8.624, "c": 9.443}, "sites": [["Fr", "2a", 0, 0, 0], ["K", "4c", 0, 0.5, 0], ["Ta", "2b", 0, 0, 0.5], ["Po", "8i", 0.1815, 0.1815, 0.3342]], "relaxed_in": "r²SCAN+rVV10", "starting_structure": "a guess, made by putting other elements into another crystal's structure, with its cell estimated from like compounds, by learned potentials and a fit to DFT's volumes"}, "values": {"band_gap_eV": 1.58, "gap_type": "direct", "valence_top_at": "zone-boundary point k = (0, 0, 1)", "conduction_bottom_at": "zone-boundary point k = (0, 0, 1)", "least_direct_gap_eV": 1.58, "band_gap_with_spin_orbit_eV": 1.15, "least_direct_gap_with_spin_orbit_eV": 1.15}, "ground_state": {"method": "r²SCAN+rVV10", "program": "dft", "energy_above_hull_meV_per_atom": 27, "band_gap_eV": 1.2, "band_gap_with_spin_orbit_eV": 0.82, "magnetic_order": "none"}, "run_times": {"this_property": ["HSE06 single point with band energies, 2 runs (8 atoms, bands at 2 k-points): 28 s (3×3×3 k-mesh) and 60 s (75 k-points) on 32 vCPUs (Intel Xeon).", "HSE06+SOC single point with band energies (8 atoms, 3×3×3 k-mesh, bands at 2 k-points): 7.9 min on 32 vCPUs (Intel Xeon).", "Together these used 5.0 vCPU-hours."]}}